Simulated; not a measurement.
{"material": "C2/c Y₂SiO₅(11-1) on P4₂/mmc PtS(112)", "family": "junctions of semiconductors and insulators", "design": {"substrate": "PtS", "film": "Y2SiO5", "fit": 1}, "method": "One abrupt interface between two stoichiometric slabs in vacuum, at 0 K, with the film strained to the substrate. Indices are on the axes of each space group's standard setting. Each crystal was relaxed beforehand in r²SCAN+rVV10 in VASP. The learned potential PET-MAD ranked its faces and endings, and with D3 chose the arrangement, and but for magnetic metals and some other magnets set the film's thinning and inner displacements and each slab's far face, which DFT holds as they are. r²SCAN+rVV10 in our DFT code (PAW, 480 eV, dipole correction) relaxed up to 6 Å on each side of the interface, and the same atoms of each slab alone, for up to three pairs of endings. The values are those of the pair with the highest work of separation less the cost of its two cuts, which is the potential's less what the bare slabs gain in DFT. Band edges are those of the unstrained bulk crystals in HSE06, plus any spin–orbit shift from r²SCAN in VASP, lined up by the atoms' potentials in each slab's middle, and followed to the interface along any field there.", "check_against_measurements": {"summary": "The valence offsets were compared with published measurements on 103 pairs, whatever face was measured, and the conduction offsets on 40, many of them derived from measured gaps. They were 0.91 and 0.93 eV off (root mean square). Half of the valence offsets were within 0.38 eV, but 19 missed by over 1 eV, and the worst by 3.9 eV. Sorted afterwards, those with a face that is said to be made neutral by a partly filled plane, or with a warning of a field, did no better than predicting no change, and those with a gap of over 6 eV were about 1.2 eV off. The work and the dipole are unchecked. About a fifth of the library was added after this comparison: most of its magnets, ordered alloys and semimetals, every crystal of over 24 atoms, and those with Pr, Nd or a noble gas.", "properties": {"valence offset": {"bar": "missed, with a mean error in a change of 0.92 eV, against a bar of 0.35 and 1.76 for predicting no change", "least_change_taken_as_resolved": "0.95 eV"}, "conduction offset": {"bar": "missed, with a mean error in a change of 0.70 eV, against a bar of 0.35 and 1.42 for predicting no change", "least_change_taken_as_resolved": "0.95 eV"}}}, "known_limit": "Our DFT code often warns that a k-mesh, which is shifted off Γ, lacks the crystal's symmetry. For 107 bulk crystals with that warning, the HSE06 gaps were within 0.1 eV of VASP's. Its effect on the slabs is untested.", "warnings": ["Only those faces of Y₂SiO₅ that have small cells were tried, so it may have one of lower energy.", "Nothing tests how far the two crystals would react in time, or whether this interface could be grown. Other faces, endings or oxygen contents can give very different values."], "caution": "Some of these results are doubtful; see the notes after them.", "substrate": {"formula": "PtS", "space_group": "P4_2/mmc", "lattice_lengths_A": [3.476, 3.476, 6.121], "face": "(112)", "cells_in_the_ending": 1, "outer_planes_before_relaxing": "Pt₂S₂, Pt₂S₂ at 1.9 Å", "on_the_relaxed_bare_face": "each element's outermost atom lies at a depth of 0.0 Å for S and 0.3 Å for Pt", "hse06_gap_eV": 1.57, "r2scan_rvv10_gap_without_spin_orbit_coupling_eV": 0.8, "spin_orbit_coupling_included": true, "bare_ionisation_energy_eV": 6.02, "bare_electron_affinity_eV": 4.45}, "film": {"formula": "Y2SiO5", "space_group": "C2/c", "lattice_lengths_A": [14.412, 6.704, 10.377], "face": "(11-1)", "cells_in_the_ending": 1, "outer_planes_before_relaxing": "YO₂, YSiO₃ at 0.9 Å, Y₂O at 1.6 Å, O₂ at 2.1 Å (the cut goes through a plane of YO₃, and leaves it partly filled, with YO₂)", "on_the_relaxed_bare_face": "each element's outermost atom lies at a depth of 0.0 Å for O, 0.3 Å for Y and 0.9 Å for Si", "note": "The lattice lengths are the unstrained crystal's, and the bare levels the strained film's.", "hse06_gap_eV": 6.56, "r2scan_rvv10_gap_without_spin_orbit_coupling_eV": 5.42, "spin_orbit_coupling_included": true, "bare_ionisation_energy_eV": 6.9, "bare_electron_affinity_eV": 0.34}, "fit": "1 cell of Y₂SiO₅(11-1) on 2 of PtS(112), with [1-10] along [11-1], in 77.2 Å² and 224 atoms; the film is strained by +3.1% and −1.3% in the plane and −0.2% along its normal", "values": {"valence_offset_eV": -2.39, "conduction_offset_eV": 2.6, "work_of_separation_J_per_m2": 1.16, "shortest_distance_across_A": 2.02, "interface_dipole_eV": -1.51, "alignment": "straddling (type I), with the lower conduction edge in PtS and the higher valence edge in PtS"}, "standard_errors": {}, "definitions": {"valence_offset_eV": "The film's valence edge less the substrate's.", "conduction_offset_eV": "The film's conduction edge less the substrate's.", "work_of_separation_J_per_m2": "The energy to part the interface into two relaxed slabs, with the film still strained.", "shortest_distance_across_A": "The shortest distance between an atom of the substrate and one of the film.", "interface_dipole_eV": "How far joining raises the film's levels against the substrate's, from where a common vacuum level puts them."}, "search": ["the learned potential PET-MAD, with D3's dispersion, relaxed 32 placings, and has a work of separation of 1.32 J/m² for this one", "PtS ends, before relaxing and in one cell of its face, in Pt₂S₂, Pt₂S₂ at 1.9 Å", "Y₂SiO₅ ends, before relaxing and in one cell of its face, in YO₂, YSiO₃ at 0.9 Å, Y₂O at 1.6 Å, O₂ at 2.1 Å (the cut goes through a plane of YO₃, and leaves it partly filled, with YO₂)"], "other_endings": [], "bonding": "shortest distance across 2.02 Å (O–Pt, the film's atom first); contacts within 1.17 times their covalent radii and 0.7 Å of both atoms' shortest: O–Pt 3.9 per nm² at 2.02–2.17 Å, Y–S 2.6 per nm² at 2.81–3.17 Å, Y–Pt 1.3 per nm² at 3.04 Å", "structure": {"cell_A": [[0.0, 7.851, 0.0], [-9.833, 0.0, 0.0], [0.0, 0.0, 57.6]], "symbols": "Pt Pt S S Pt Pt S S Pt Pt S S Pt Pt S S Pt Pt S S Pt Pt S S Pt Pt S S Pt Pt S S Pt Pt S S Pt Pt S S Pt Pt S S Pt Pt S S Pt Pt S S Pt Pt S S Pt Pt S S Pt Pt S S Pt Pt S S Pt Pt S S Pt Pt S S Pt Pt S S Pt Pt S S Pt Pt S S Pt Pt S S Pt Pt S S O O Y O O Y O Si O Y Y O O O Si O O Si O O O Y Y O Si O Y O O Y O O O O Y O O Y O Si O Y Y O O O Si O O Si O O O Y Y O Si O Y O O Y O O O O Y O O Y O Si O Y Y O O O Si O O Si O O O Y Y O Si O Y O O Y O O O O Y O O Y O Si O Y Y O O O Si O O Si O O O Y Y O Si O Y O O Y O O", "substrate_atoms": 96, "positions_from_the_learned_potential_A": [[-3.9, 1.76, 6.92], [-3.49, 5.69, 6.92], [-4.84, 3.81, 6.61], [-2.56, 7.74, 6.62], [-1.17, 0.46, 8.4], [-1.29, 4.39, 8.4], [-2.43, 2.39, 8.5], [-4.95, 6.31, 8.51], [-3.72, 6.75, 10.41], [-3.66, 2.82, 10.41], [-4.91, 0.88, 10.39], [-2.47, 4.8, 10.38], [-1.23, 5.23, 12.29], [-1.23, 1.31, 12.29], [-2.46, 7.2, 12.29], [-4.92, 3.27, 12.29], [-3.69, 3.69, 14.2], [-3.69, 7.62, 14.2], [-4.92, 5.66, 14.2], [-2.46, 1.73, 14.2], [-1.23, 2.15, 16.12], [-1.23, 6.08, 16.12], [-2.46, 4.12, 16.12], [-4.92, 0.19, 16.12], [-3.69, 0.62, 18.04], [-3.69, 4.54, 18.04], [-4.92, 2.58, 18.04], [-2.46, 6.5, 18.04], [-1.23, 6.93, 19.95], [-1.23, 3.0, 19.95], [-2.46, 1.04, 19.95], [-4.92, 4.96, 19.95], [-3.69, 5.39, 21.87], [-3.69, 1.46, 21.87], [-4.92, 7.35, 21.87], [-2.46, 3.42, 21.87], [-1.26, 3.81, 23.83], [-1.19, 7.78, 23.78], [-2.4, 5.81, 23.72], [-4.92, 1.9, 23.78], [-3.72, 2.31, 25.74], [-3.66, 6.28, 25.55], [-4.92, 4.33, 25.63], [-2.43, 0.37, 25.65], [-1.38, 0.56, 27.6], [-1.17, 4.46, 27.81], [-2.6, 2.6, 27.78], [-4.85, 6.95, 27.35], [-8.81, 1.76, 6.92], [-8.41, 5.69, 6.92], [-9.75, 3.81, 6.61], [-7.47, 7.74, 6.62], [-6.09, 0.46, 8.4], [-6.21, 4.39, 8.4], [-7.35, 2.39, 8.5], [-0.04, 6.31, 8.51], [-8.64, 6.75, 10.41], [-8.57, 2.82, 10.41], [-9.82, 0.88, 10.39], [-7.39, 4.8, 10.38], [-6.15, 5.23, 12.29], [-6.15, 1.31, 12.29], [-7.37, 7.2, 12.29], [0.0, 3.27, 12.29], [-8.6, 3.69, 14.2], [-8.6, 7.62, 14.2], [-9.83, 5.66, 14.2], [-7.37, 1.73, 14.2], [-6.15, 2.15, 16.12], [-6.15, 6.08, 16.12], [-7.37, 4.12, 16.12], [-9.83, 0.19, 16.12], [-8.6, 0.62, 18.04], [-8.6, 4.54, 18.04], [0.0, 2.58, 18.04], [-7.37, 6.5, 18.04], [-6.15, 6.93, 19.95], [-6.15, 3.0, 19.95], [-7.37, 1.04, 19.95], [0.0, 4.96, 19.95], [-8.6, 5.39, 21.87], [-8.6, 1.46, 21.87], [-9.83, 7.35, 21.87], [-7.37, 3.42, 21.87], [-6.15, 3.86, 23.76], [-6.19, 7.78, 23.78], [-7.41, 5.81, 23.8], [-9.8, 1.89, 23.83], [-8.59, 2.37, 25.75], [-8.71, 6.2, 25.73], [-0.1, 4.25, 25.8], [-7.48, 0.36, 25.68], [-5.92, 1.12, 27.21], [-6.11, 4.98, 27.44], [-7.26, 2.96, 27.65], [-0.05, 6.52, 27.67], [-7.77, 0.8, 50.99], [-3.14, 5.93, 50.84], [-0.01, 1.33, 50.69], [-5.75, 5.16, 49.95], [-5.32, 7.61, 50.33], [-7.61, 6.51, 50.16], [-1.83, 2.57, 50.27], [-4.51, 6.24, 50.04], [-0.11, 7.27, 49.83], [-6.25, 1.52, 49.49], [-1.52, 5.55, 49.43], [-8.96, 4.7, 49.44], [-9.14, 2.09, 48.82], [-4.27, 2.46, 48.89], [-2.62, 2.45, 48.86], [-3.92, 6.22, 48.48], [-7.42, 7.68, 48.36], [-8.54, 3.55, 48.35], [-6.94, 3.26, 48.16], [-2.3, 3.86, 48.03], [-2.1, 1.16, 47.99], [-9.81, 0.36, 47.48], [-4.88, 4.33, 47.58], [-1.23, 6.44, 47.36], [-6.84, 7.31, 46.86], [-9.17, 3.83, 46.88], [-3.28, 7.43, 46.8], [-6.56, 5.74, 46.72], [-5.49, 0.33, 46.65], [-1.32, 4.62, 46.1], [-8.09, 0.01, 45.97], [-3.44, 5.46, 45.84], [-5.37, 3.44, 45.57], [-0.75, 1.0, 45.4], [-7.54, 4.24, 45.33], [-3.36, 0.69, 44.79], [-2.27, 3.12, 44.74], [-5.56, 1.44, 44.66], [-9.48, 5.29, 44.65], [-1.99, 1.55, 44.51], [-7.59, 2.4, 44.12], [-3.97, 4.49, 43.97], [-8.85, 0.6, 43.91], [-6.67, 7.63, 43.59], [-6.58, 4.95, 43.4], [-1.89, 5.42, 43.21], [-0.25, 5.34, 43.14], [-1.5, 1.24, 42.98], [-4.88, 2.62, 42.87], [-6.13, 6.38, 42.72], [-4.49, 6.29, 42.64], [-9.64, 6.76, 42.46], [-9.55, 4.09, 42.26], [-7.36, 3.26, 41.94], [-2.41, 7.22, 41.89], [-8.62, 1.46, 41.72], [-4.39, 2.31, 41.34], [-6.73, 6.42, 41.2], [-0.83, 2.42, 41.19], [-4.11, 0.74, 41.11], [-3.03, 3.17, 41.06], [-8.67, 7.47, 40.52], [-5.64, 2.87, 40.45], [-1.01, 0.42, 40.29], [-2.91, 6.26, 39.98], [-8.12, 3.82, 39.82], [-5.09, 7.06, 39.75], [-0.9, 3.51, 39.21], [-9.64, 5.94, 39.16], [-3.1, 4.25, 39.08], [-7.03, 0.26, 39.07], [-9.37, 4.37, 38.93], [-5.13, 5.22, 38.54], [-1.51, 7.31, 38.38], [-6.39, 3.42, 38.33], [-4.21, 2.6, 38.0], [-4.12, 7.77, 37.81], [-9.26, 0.39, 37.63], [-7.63, 0.3, 37.56], [-8.88, 4.06, 37.4], [-2.42, 5.44, 37.29], [-3.67, 1.34, 37.13], [-2.04, 1.26, 37.06], [-7.18, 1.72, 36.88], [-7.09, 6.9, 36.68], [-4.91, 6.08, 36.36], [-9.78, 2.19, 36.3], [-6.17, 4.28, 36.14], [-1.93, 5.13, 35.76], [-4.27, 1.38, 35.62], [-8.2, 5.24, 35.61], [-1.66, 3.56, 35.53], [-0.57, 5.99, 35.48], [-6.21, 2.43, 34.94], [-3.18, 5.69, 34.87], [-8.39, 3.24, 34.71], [-0.51, 1.26, 34.41], [-5.72, 6.55, 34.28], [-2.64, 2.1, 34.11], [-8.32, 6.33, 33.58], [-7.17, 0.88, 33.61], [-0.73, 7.09, 33.5], [-4.62, 2.96, 33.43], [-6.92, 7.16, 33.38], [-2.8, 0.21, 32.95], [-8.81, 2.24, 32.76], [-4.0, 6.22, 32.73], [-1.82, 5.5, 32.33], [-2.06, 2.89, 32.0], [-6.82, 3.34, 32.11], [-5.2, 3.11, 31.92], [-6.37, 6.8, 31.88], [-0.3, 0.64, 31.85], [-1.34, 4.25, 31.39], [-9.57, 3.96, 31.51], [-4.59, 4.5, 31.31], [-4.8, 1.86, 30.95], [-2.55, 1.01, 30.85], [-7.68, 5.1, 30.94], [-3.89, 7.12, 30.51], [-9.35, 0.28, 30.44], [-1.86, 4.59, 29.86], [-6.03, 0.19, 30.04], [-9.11, 6.56, 30.44], [-7.98, 1.12, 30.52], [-3.93, 5.29, 29.38], [-0.71, 0.89, 29.49], [-6.36, 5.77, 29.37]], "relaxed_positions_A": [[-3.9, 1.76, 6.92], [-3.49, 5.69, 6.92], [-4.84, 3.81, 6.61], [-2.56, 7.74, 6.62], [-1.17, 0.46, 8.4], [-1.29, 4.39, 8.4], [-2.43, 2.39, 8.5], [-4.95, 6.31, 8.51], [-3.72, 6.75, 10.41], [-3.66, 2.82, 10.41], [-4.91, 0.88, 10.39], [-2.47, 4.8, 10.38], [-1.23, 5.23, 12.29], [-1.23, 1.31, 12.29], [-2.46, 7.2, 12.29], [-4.92, 3.27, 12.29], [-3.69, 3.69, 14.2], [-3.69, 7.62, 14.2], [-4.92, 5.66, 14.2], [-2.46, 1.73, 14.2], [-1.23, 2.15, 16.12], [-1.23, 6.08, 16.12], [-2.46, 4.12, 16.12], [-4.92, 0.19, 16.12], [-3.69, 0.62, 18.04], [-3.69, 4.54, 18.04], [-4.92, 2.58, 18.04], [-2.46, 6.5, 18.04], [-1.23, 6.93, 19.95], [-1.23, 3.0, 19.95], [-2.46, 1.04, 19.95], [-4.92, 4.96, 19.95], [-3.69, 5.39, 21.87], [-3.69, 1.46, 21.87], [-4.92, 7.35, 21.87], [-2.46, 3.42, 21.87], [-1.25, 3.83, 23.82], [-1.19, 7.79, 23.78], [-2.41, 5.81, 23.73], [-4.91, 1.89, 23.79], [-3.68, 2.3, 25.74], [-3.67, 6.29, 25.55], [-4.93, 4.32, 25.65], [-2.41, 0.36, 25.67], [-1.37, 0.53, 27.62], [-1.17, 4.45, 27.82], [-2.57, 2.57, 27.79], [-4.87, 6.94, 27.35], [-8.81, 1.76, 6.92], [-8.41, 5.69, 6.92], [-9.75, 3.81, 6.61], [-7.47, 7.74, 6.62], [-6.09, 0.46, 8.4], [-6.21, 4.39, 8.4], [-7.35, 2.39, 8.5], [-0.04, 6.31, 8.51], [-8.64, 6.75, 10.41], [-8.57, 2.82, 10.41], [-9.82, 0.88, 10.39], [-7.39, 4.8, 10.38], [-6.15, 5.23, 12.29], [-6.15, 1.31, 12.29], [-7.37, 7.2, 12.29], [0.0, 3.27, 12.29], [-8.6, 3.69, 14.2], [-8.6, 7.62, 14.2], [-9.83, 5.66, 14.2], [-7.37, 1.73, 14.2], [-6.15, 2.15, 16.12], [-6.15, 6.08, 16.12], [-7.37, 4.12, 16.12], [-9.83, 0.19, 16.12], [-8.6, 0.62, 18.04], [-8.6, 4.54, 18.04], [0.0, 2.58, 18.04], [-7.37, 6.5, 18.04], [-6.15, 6.93, 19.95], [-6.15, 3.0, 19.95], [-7.37, 1.04, 19.95], [0.0, 4.96, 19.95], [-8.6, 5.39, 21.87], [-8.6, 1.46, 21.87], [-9.83, 7.35, 21.87], [-7.37, 3.42, 21.87], [-6.14, 3.86, 23.76], [-6.18, 7.78, 23.81], [-7.41, 5.81, 23.81], [-9.81, 1.9, 23.83], [-8.59, 2.37, 25.75], [-8.7, 6.2, 25.75], [-0.11, 4.26, 25.81], [-7.47, 0.36, 25.7], [-5.92, 1.11, 27.19], [-6.12, 4.97, 27.47], [-7.27, 2.95, 27.67], [-0.0, 6.5, 27.72], [-7.8, 0.8, 51.02], [-3.16, 5.92, 50.87], [-0.03, 1.32, 50.72], [-5.77, 5.16, 49.98], [-5.34, 7.61, 50.36], [-7.63, 6.5, 50.19], [-1.85, 2.57, 50.3], [-4.53, 6.23, 50.07], [-0.14, 7.27, 49.86], [-6.27, 1.52, 49.52], [-1.54, 5.54, 49.46], [-8.98, 4.69, 49.47], [-9.16, 2.08, 48.85], [-4.29, 2.46, 48.92], [-2.64, 2.45, 48.89], [-3.94, 6.21, 48.51], [-7.44, 7.67, 48.39], [-8.56, 3.54, 48.38], [-6.96, 3.26, 48.19], [-2.32, 3.85, 48.05], [-2.13, 1.16, 48.02], [-9.83, 0.35, 47.51], [-4.9, 4.32, 47.61], [-1.25, 6.43, 47.39], [-6.86, 7.31, 46.89], [-9.19, 3.83, 46.91], [-3.3, 7.43, 46.82], [-6.58, 5.73, 46.75], [-5.51, 0.33, 46.68], [-1.34, 4.61, 46.13], [-8.11, 0.0, 46.0], [-3.46, 5.46, 45.87], [-5.39, 3.43, 45.59], [-0.77, 0.99, 45.43], [-7.56, 4.24, 45.36], [-3.38, 0.69, 44.82], [-2.29, 3.12, 44.77], [-5.58, 1.43, 44.69], [-9.5, 5.29, 44.68], [-2.01, 1.54, 44.54], [-7.61, 2.39, 44.15], [-3.99, 4.49, 43.99], [-8.87, 0.59, 43.94], [-6.69, 7.62, 43.62], [-6.6, 4.95, 43.43], [-1.91, 5.42, 43.24], [-0.27, 5.33, 43.17], [-1.52, 1.23, 43.01], [-4.9, 2.62, 42.9], [-6.15, 6.37, 42.74], [-4.52, 6.29, 42.67], [-9.66, 6.75, 42.49], [-9.57, 4.08, 42.29], [-7.38, 3.26, 41.97], [-2.43, 7.21, 41.91], [-8.64, 1.46, 41.75], [-4.41, 2.31, 41.37], [-6.75, 6.41, 41.23], [-0.85, 2.42, 41.22], [-4.13, 0.74, 41.14], [-3.05, 3.17, 41.09], [-8.69, 7.46, 40.55], [-5.66, 2.86, 40.48], [-1.04, 0.42, 40.32], [-2.93, 6.25, 40.01], [-8.14, 3.81, 39.85], [-5.11, 7.06, 39.78], [-0.92, 3.51, 39.24], [-9.66, 5.94, 39.19], [-3.12, 4.25, 39.11], [-7.05, 0.26, 39.1], [-9.39, 4.36, 38.96], [-5.15, 5.21, 38.57], [-1.54, 7.31, 38.41], [-6.41, 3.41, 38.36], [-4.23, 2.59, 38.03], [-4.14, 7.77, 37.84], [-9.28, 0.38, 37.66], [-7.65, 0.3, 37.58], [-8.9, 4.05, 37.42], [-2.45, 5.44, 37.32], [-3.69, 1.34, 37.16], [-2.06, 1.26, 37.09], [-7.2, 1.72, 36.9], [-7.11, 6.9, 36.71], [-4.93, 6.08, 36.39], [-9.81, 2.18, 36.33], [-6.19, 4.28, 36.17], [-1.95, 5.13, 35.79], [-4.29, 1.38, 35.65], [-8.22, 5.24, 35.64], [-1.68, 3.55, 35.55], [-0.59, 5.98, 35.51], [-6.23, 2.43, 34.97], [-3.2, 5.68, 34.9], [-8.41, 3.23, 34.74], [-0.53, 1.25, 34.43], [-5.73, 6.56, 34.31], [-2.67, 2.09, 34.15], [-8.33, 6.31, 33.6], [-7.2, 0.87, 33.64], [-0.74, 7.08, 33.52], [-4.64, 2.94, 33.45], [-6.94, 7.16, 33.41], [-2.82, 0.2, 32.98], [-8.84, 2.24, 32.8], [-4.02, 6.21, 32.77], [-1.84, 5.5, 32.34], [-2.09, 2.9, 32.02], [-6.85, 3.32, 32.13], [-5.23, 3.1, 31.94], [-6.38, 6.81, 31.91], [-0.33, 0.66, 31.88], [-1.36, 4.25, 31.4], [-9.6, 3.94, 31.52], [-4.63, 4.49, 31.34], [-4.83, 1.86, 30.96], [-2.57, 1.01, 30.9], [-7.71, 5.11, 31.0], [-3.91, 7.1, 30.53], [-9.39, 0.26, 30.48], [-1.89, 4.57, 29.86], [-6.06, 0.17, 30.08], [-9.19, 6.54, 30.55], [-8.0, 1.09, 30.53], [-3.97, 5.28, 29.43], [-0.75, 0.84, 29.52], [-6.41, 5.77, 29.39]], "largest_force_eV_per_A": 0.048}, "notes_on_the_results": {"warnings": ["Y₂SiO₅'s bare levels, and so the dipole, are those of its partly filled plane, and may be far from a real surface's. So may the line-up, where the crystals hardly bond."]}, "run_times": ["structure search with the learned potential PET-MAD and D3 (224 atoms): 700 s on 16 vCPUs (AMD EPYC).", "r²SCAN+rVV10 potentials and edges of a bulk crystal in our DFT code, 2 runs (4 to 32 atoms): 8 to 22 s each on 16 vCPUs (Intel Xeon).", "HSE06 band edges of a bulk crystal in our DFT code (4 atoms): 8 s on 16 vCPUs (Intel Xeon).", "HSE06 band edges of a bulk crystal in our DFT code (32 atoms): 7 s on 60 vCPUs (AMD EPYC).", "r²SCAN+rVV10 relaxation of a slab in our DFT code, 3 runs (96 to 224 atoms): 70 to 839 s each on 16 vCPUs (AMD EPYC, Intel Xeon).", "r²SCAN+rVV10 single point of a slab in our DFT code, 3 runs (96 to 224 atoms): 88 to 440 s each on 16 vCPUs (Intel Xeon)."]}